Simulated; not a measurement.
{"series": "A free film of polar orthorhombic (Pca2₁) Hf0.5Zr0.5O2 with (011) faces, 8 layers of cations thick, at its crystal's own lattice, with n × (HCl taken up) on each face of the cell", "what_changes": "the number n", "about": "These values are gathered from the members' own records, and the series may have further members that aren't given here. A pair of members is compared in the methods that have both. The methods disagree on it if two put it in opposite orders, each by more than any stated margin, and it's otherwise too close to tell if one is within that margin. Signs are counted likewise. A percentage is null where the mean size is within the margin. Agreement between methods doesn't show that they're right.", "quantities": [{"quantity": "the film's energy over the compound's usual crystal, against free HCl at 0 K, in meV per cation", "methods_and_checks": ["Single points, in VASP unless another code is named, on r²SCAN+rVV10 structures that the learned potential PET-MAD searched, at 0 K with static nuclei. One-shot HSE06 is HSE06's energy and levels on r²SCAN+rVV10's orbitals, without self-consistency. It hasn't been checked against measurements. A search with twice the effort, from another seed, found a lower form, by over 0.02 J/m², in 3 of 34 films with an ending or moved ions that keep their phase. The largest gain was 0.09 J/m², or 8% of their mean surface energy. The records give the forms so found, but a film with no such start may have missed as much."], "members": [{"member": "n = 1", "note": "A film that we count as having left this phase is 0.11 J/m² lower in r²SCAN+rVV10. Its faces have over 11 μC/cm² of uncancelled charge. Any faces with which it leaves its phase are passed over, so its faces needn't be those that it has at other thicknesses. The bare film that its change counts from is only metastable, 0.35 J/m² over one that has left the phase, in r²SCAN+rVV10.", "r²SCAN+rVV10": 322.9, "r²SCAN": 283.8, "PBEsol": 267.6, "LDA": 284.7, "one-shot HSE06": 265.8}, {"member": "n = 3", "note": "A film that we count as having left this phase is 0.05 J/m² lower in r²SCAN+rVV10. Its faces have over 11 μC/cm² of uncancelled charge. The bare film that its change counts from is only metastable, 0.35 J/m² over one that has left the phase, in r²SCAN+rVV10. Some of its molecules are on no cation, and its levels depend on how those are turned, so they aren't compared.", "r²SCAN+rVV10": 20.2, "r²SCAN": 35.4, "PBEsol": 12.2, "LDA": -69.0, "one-shot HSE06": 61.3}], "agreement": {"margin": 3.0, "all methods": {"on_each_member's_sign": {"agree": 1, "disagree": 1}, "on_each_pair's_order": {"agree": 1, "disagree": 0}}, "r²SCAN against r²SCAN+rVV10": {"on_each_member's_sign": {"agree": 2, "disagree": 0}, "on_each_pair's_order": {"agree": 1, "disagree": 0}, "mean_difference": -11.9, "mean_absolute_difference_as_percent_of_the_mean_size": 15.8, "mean_absolute_difference_in_changes_between_members_as_percent_of_their_mean_size": 17.9}, "PBEsol against r²SCAN+rVV10": {"on_each_member's_sign": {"agree": 2, "disagree": 0}, "on_each_pair's_order": {"agree": 1, "disagree": 0}, "mean_difference": -31.6, "mean_absolute_difference_as_percent_of_the_mean_size": 18.4, "mean_absolute_difference_in_changes_between_members_as_percent_of_their_mean_size": 15.6}, "LDA against r²SCAN+rVV10": {"on_each_member's_sign": {"agree": 1, "disagree": 1}, "on_each_pair's_order": {"agree": 1, "disagree": 0}, "mean_difference": -63.7, "mean_absolute_difference_as_percent_of_the_mean_size": 37.1, "mean_absolute_difference_in_changes_between_members_as_percent_of_their_mean_size": 16.8}, "one-shot HSE06 against r²SCAN+rVV10": {"on_each_member's_sign": {"agree": 2, "disagree": 0}, "on_each_pair's_order": {"agree": 1, "disagree": 0}, "mean_difference": -8.0, "mean_absolute_difference_as_percent_of_the_mean_size": 28.6, "mean_absolute_difference_in_changes_between_members_as_percent_of_their_mean_size": 32.4}}}, {"quantity": "the energy of the change from the bare film, against free HCl at 0 K, in eV for each (HCl taken up)", "methods_and_checks": ["Single points, in VASP unless another code is named, on r²SCAN+rVV10 structures that the learned potential PET-MAD searched, at 0 K with static nuclei. One-shot HSE06 is HSE06's energy and levels on r²SCAN+rVV10's orbitals, without self-consistency. It hasn't been checked against measurements. A search with twice the effort, from another seed, found a lower form, by over 0.02 J/m², in 3 of 34 films with an ending or moved ions that keep their phase. The largest gain was 0.09 J/m², or 8% of their mean surface energy. The records give the forms so found, but a film with no such start may have missed as much."], "members": [{"member": "n = 1", "note": "A film that we count as having left this phase is 0.11 J/m² lower in r²SCAN+rVV10. Its faces have over 11 μC/cm² of uncancelled charge. Any faces with which it leaves its phase are passed over, so its faces needn't be those that it has at other thicknesses. The bare film that its change counts from is only metastable, 0.35 J/m² over one that has left the phase, in r²SCAN+rVV10.", "r²SCAN+rVV10": -2.486, "r²SCAN": -2.324, "PBEsol": -2.166, "LDA": -2.462, "one-shot HSE06": -2.229}, {"member": "n = 3", "note": "A film that we count as having left this phase is 0.05 J/m² lower in r²SCAN+rVV10. Its faces have over 11 μC/cm² of uncancelled charge. The bare film that its change counts from is only metastable, 0.35 J/m² over one that has left the phase, in r²SCAN+rVV10. Some of its molecules are on no cation, and its levels depend on how those are turned, so they aren't compared.", "r²SCAN+rVV10": -1.636, "r²SCAN": -1.437, "PBEsol": -1.403, "LDA": -1.764, "one-shot HSE06": -1.288}], "agreement": {"margin": 0.03, "all methods": {"on_each_member's_sign": {"agree": 2, "disagree": 0}, "on_each_pair's_order": {"agree": 1, "disagree": 0}}, "r²SCAN against r²SCAN+rVV10": {"on_each_member's_sign": {"agree": 2, "disagree": 0}, "on_each_pair's_order": {"agree": 1, "disagree": 0}, "mean_difference": 0.181, "mean_absolute_difference_as_percent_of_the_mean_size": 8.8, "mean_absolute_difference_in_changes_between_members_as_percent_of_their_mean_size": 4.4}, "PBEsol against r²SCAN+rVV10": {"on_each_member's_sign": {"agree": 2, "disagree": 0}, "on_each_pair's_order": {"agree": 1, "disagree": 0}, "mean_difference": 0.277, "mean_absolute_difference_as_percent_of_the_mean_size": 13.4, "mean_absolute_difference_in_changes_between_members_as_percent_of_their_mean_size": 10.2}, "LDA against r²SCAN+rVV10": {"on_each_member's_sign": {"agree": 2, "disagree": 0}, "on_each_pair's_order": {"agree": 1, "disagree": 0}, "mean_difference": -0.052, "mean_absolute_difference_as_percent_of_the_mean_size": 3.7, "mean_absolute_difference_in_changes_between_members_as_percent_of_their_mean_size": 17.9}, "one-shot HSE06 against r²SCAN+rVV10": {"on_each_member's_sign": {"agree": 2, "disagree": 0}, "on_each_pair's_order": {"agree": 1, "disagree": 0}, "mean_difference": 0.302, "mean_absolute_difference_as_percent_of_the_mean_size": 14.7, "mean_absolute_difference_in_changes_between_members_as_percent_of_their_mean_size": 10.7}}}, {"quantity": "the polar shift in the film's middle, as a percentage of the crystal's", "methods_and_checks": ["Single points, in VASP unless another code is named, on r²SCAN+rVV10 structures that the learned potential PET-MAD searched, at 0 K with static nuclei. One-shot HSE06 is HSE06's energy and levels on r²SCAN+rVV10's orbitals, without self-consistency. It hasn't been checked against measurements. A search with twice the effort, from another seed, found a lower form, by over 0.02 J/m², in 3 of 34 films with an ending or moved ions that keep their phase. The largest gain was 0.09 J/m², or 8% of their mean surface energy. The records give the forms so found, but a film with no such start may have missed as much. With hydrogen on the faces, the levels depend on which of several nearly tied arrangements is lowest. In 33 of our first 94 watered films with several forms, those within 0.1 eV of each other differed by over 0.5 eV in the vacuum's step, and by up to 1.9 eV, or 30% of an ionisation energy."], "members": [{"member": "n = 1", "note": "A film that we count as having left this phase is 0.11 J/m² lower in r²SCAN+rVV10. Its faces have over 11 μC/cm² of uncancelled charge. Any faces with which it leaves its phase are passed over, so its faces needn't be those that it has at other thicknesses. The bare film that its change counts from is only metastable, 0.35 J/m² over one that has left the phase, in r²SCAN+rVV10.", "r²SCAN+rVV10": 61.0}, {"member": "n = 3", "note": "A film that we count as having left this phase is 0.05 J/m² lower in r²SCAN+rVV10. Its faces have over 11 μC/cm² of uncancelled charge. The bare film that its change counts from is only metastable, 0.35 J/m² over one that has left the phase, in r²SCAN+rVV10. Some of its molecules are on no cation, and its levels depend on how those are turned, so they aren't compared.", "r²SCAN+rVV10": 56.0}]}]}